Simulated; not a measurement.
{"series": "Local modes of H_i in bixbyite Sc₂O₃, by charge", "what_changes": "the charge", "about": "These values are gathered from the members' own records, and the series may have further members that aren't given here. A pair of members is compared in the methods that have both. The methods disagree on it if two put it in opposite orders, each by more than any stated margin, and it's otherwise too close to tell if one is within that margin. Signs are counted likewise. A percentage is null where the mean size is within the margin. Agreement between methods doesn't show that they're right.", "quantities": [{"quantity": "the harmonic wavenumber of the highest local vibrational mode of the defect's light atoms and their neighbours, in cm⁻¹", "methods_and_checks": ["Plane-wave PAW DFT in VASP, by finite displacements, in cells of 64 to 224 sites. Each method relaxes the defect itself, on one fixed lattice. A mode counts as local only outside the host's phonon bands, so a defect with none may still vibrate faster than one whose mode lies in a gap between them. Another method's value is for the mode that is highest in r²SCAN, though it may not be that method's own highest. It's r²SCAN's value times their ratio, which may be from a smaller cell or fewer k-points. A small v is a vacancy. For modes of H, r²SCAN passed a check against 43 measured lines, mostly stretches, in Si, Ge, III–V and II–VI compounds and oxides. Taking the anharmonic fundamental where one is given, it was 3.3% off on average and 12% at worst, and its changes between defects in one host were 15% off, with the right sign in all 61 that were over 3%. Ten of those stretches have only a harmonic value, which was 5% too high on average. With the same anharmonic shifts, HSE06 was about 4% off (mostly too high), PBEsol 6% (mostly too low) and RPBE 3%."], "members": [{"member": "-1", "note": "In r²SCAN it lies 78% above the host's phonon bands. The light atom with the largest share is H (97%), which is nearest to Sc at 2.10 Å and Sc at 2.10 Å.", "r²SCAN": 1249.0, "HSE06": 1268.0, "PBEsol": 1187.0, "RPBE": 1220.0}, {"member": "+1", "note": "In r²SCAN it lies 338% above the host's phonon bands. The light atom with the largest share is H (94%), which is nearest to O at 1.00 Å and Sc at 2.15 Å.", "r²SCAN": 3081.0, "HSE06": 3166.0, "PBEsol": 2767.0, "RPBE": 2954.0}], "agreement": {"margin": 10.0, "all methods": {"on_each_member's_sign": {"agree": 2, "disagree": 0}, "on_each_pair's_order": {"agree": 1, "disagree": 0}}, "HSE06 against r²SCAN": {"on_each_member's_sign": {"agree": 2, "disagree": 0}, "on_each_pair's_order": {"agree": 1, "disagree": 0}, "mean_difference": 52.0, "mean_absolute_difference_as_percent_of_the_mean_size": 2.4, "mean_absolute_difference_in_changes_between_members_as_percent_of_their_mean_size": 3.6}, "PBEsol against r²SCAN": {"on_each_member's_sign": {"agree": 2, "disagree": 0}, "on_each_pair's_order": {"agree": 1, "disagree": 0}, "mean_difference": -188.0, "mean_absolute_difference_as_percent_of_the_mean_size": 8.7, "mean_absolute_difference_in_changes_between_members_as_percent_of_their_mean_size": 13.8}, "RPBE against r²SCAN": {"on_each_member's_sign": {"agree": 2, "disagree": 0}, "on_each_pair's_order": {"agree": 1, "disagree": 0}, "mean_difference": -78.0, "mean_absolute_difference_as_percent_of_the_mean_size": 3.6, "mean_absolute_difference_in_changes_between_members_as_percent_of_their_mean_size": 5.3}}}]}